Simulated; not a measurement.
{"formula": "Ca2Mn2P2N", "space_group": "C2/m", "property": "plasma frequency and Fermi velocity", "method": {"name": "r²SCAN", "program": "The DFT code and BoltzTraP2 26.3.1", "known_error": "In our tests on 28 metals, its plasma frequencies missed the measured ones by 13% in the median and were mostly too high, most of all in the magnets Fe and FeSn, at 1.7 and 2.6 times the measured."}, "notes": ["BoltzTraP2 interpolated the bands from 787 irreducible k-points. The sums over the Fermi surface are at 300 K, without spin–orbit coupling. The plasma frequency is Drude's, unscreened. All electrons are taken to have one mean free path λ, which isn't calculated. Correlations that make electrons heavier are left out.", "These are the figures of the magnetic order that is given, and can change much with that order.", "The remaining notes are on the crystal's structure and ground state.", "r²SCAN can give a metal moments that are too large, or that the real one lacks, and can choose the wrong order."], "caution": "Some of these results are doubtful; see the notes after them.", "values": {"plasma_frequency_eV": 2.27, "rms_fermi_velocity_1e5_m_per_s": 4.25, "resistivity_times_mean_free_path_1e-16_ohm_m2": 40.8, "lowest_plasma_frequency_eV": 0.36, "highest_plasma_frequency_eV": 3.86, "resistivity_times_mean_free_path_along_best_axis_1e-16_ohm_m2": 14.1, "resistivity_times_mean_free_path_along_worst_axis_1e-16_ohm_m2": null}, "structure": {"cell": {"a": 11.192, "b": 3.704, "c": 6.81, "beta": 122.34}, "sites": [["Ca", "4i", 0.4434, 0, 0.7042], ["Mn", "4i", 0.1859, 0, 0.0707], ["P", "4i", 0.1802, 0, 0.7128], ["N", "2a", 0, 0, 0]], "relaxed_in": "r²SCAN", "starting_structure": "a guess, made by putting other elements into a known structure and scaling its cell"}, "ground_state": {"method": "r²SCAN", "program": "dft", "energy_above_hull_meV_per_atom": 3, "magnetic_order": "antiferromagnetic"}, "notes_on_the_results": {"notes": ["The plasma frequency is 3.86 eV along b, 0.61 at 12° from the normal to the ab plane and 0.36 at 12° from a, with a root mean square of 2.27. On their own k-mesh, these sums have 0.19 states per eV and atom at the Fermi level.", "The resistivity times λ is 14.1 × 10⁻¹⁶ Ω m² along b, 541 at 13° from the normal to the ab plane and 1500 at 13° from a, with a harmonic mean of 40.8. A product of over 999 isn't given as a value, since it is only rough, and the k-mesh's noise can make it far too low.", "Its free electrons move almost only along one direction. Such a metal often opens a gap by a Peierls distortion, which needs a larger cell or less symmetry than the relaxation allows."]}, "run_times": {"this_property": ["r²SCAN single point with band energies, 6 runs (14 atoms, 432 k-points, spin-polarised): from 36 s (bands at 111 k-points) to 68 s (bands at 320 k-points) on 16 vCPUs (AMD EPYC), summing to 4.9 min.", "BoltzTraP2, band interpolation and Boltzmann transport, 3 runs (14 atoms, 8 bands): from 3 s (111 irreducible k-points) to 5 s (787 irreducible k-points) on 4 vCPUs (AMD EPYC), summing to 11 s.", "Together these used 80 vCPU-minutes."]}}